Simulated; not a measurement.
{"film": "amorphous In–Ga–Zn oxide (In:Ga:Zn = 3:1:2)", "defect": "one added F", "series": "Added F atoms in amorphous In–Ga–Zn oxide (In:Ga:Zn = 3:1:2), from site to site", "method": "Plane-wave PAW DFT in our DFT code, at the one k-point (¼, ¼, ¼) and at the film's own fixed lattice. r²SCAN found the structures, with the middle of a smooth cutoff at 330 eV in the searches and then at 540 eV. HSE06, DD-PBE0 and HISS are single points at those structures, at 510 eV. DD-PBE0 has 1/ε∞ = 0.26 of exact exchange, by the film's calculated ε∞, and HISS is a double range-separated hybrid. An even number of electrons was relaxed without spin, and then tested for a lower magnetic state in r²SCAN, but not in the hybrids. \"HSE06, relaxed\" is no single point, but has each structure converged again in HSE06. At each charge DFT relaxed starting structures about the site. Where a first round of those gave a form of the wanted sort, with an even number of electrons, a learned potential proposed more. The lowest form of that sort was taken, which needn't be the lowest in the cell. Where hops were searched, it then settled, step by step, into any lower minimum that it reaches with its charge kept, either over less than 0.2 eV or, if that minimum is no hop away, by a way no higher than its lowest hop. The film wasn't annealed about it. Only the ion F⁻ was searched, between the film's atoms or in the place of an O that it pushes out. The first starts lay within about 3.5 Å of the chosen O, and were followed wherever they relaxed to. A hop moves the defect by over 1.5 Å, or changes which anions are bonded to each other. It keeps its charge all the way, and in r²SCAN has a barrier back of at least 0.15 eV. Ways on which the charge leaves for a band weren't aimed at, and don't count. A move of under 2.5 Å counts only if the ion both loses a metal and gains one. Changing places with an O was hardly searched. A hop may only cross the void that it's in, and leaving that can take several times as much, so the lowest doesn't show how mobile it is. A hop's barrier is r²SCAN's highest saddle over the start, with no zero-point energy or correction for images. Where it has several, those within 0.1 eV of that one were tested too, and some lower ones, as where its prefactor is large. Its rate adds the waiting time over any of them that lengthens the wait by a quarter or more in some method. An untested one may still be the slowest. A rate is along that one way, and counts no time in any minimum but the start. A hop's end may fall further. A single hop may be undone, so these aren't the activation energies of diffusion. Climbing-image nudged elastic bands (NEBs) ran towards the likeliest neighbouring minima. A saddle was sought at each hump, and any that converged was relaxed down both sides, until saddles, or NEBs with no hump, joined the two ends, or a few rounds had run. The lowest hops found are given, with each sort of end in turn. Rates are from harmonic transition-state theory with quantum modes and no thermal expansion, times Skodje and Truhlar's tunnelling factor for a parabolic barrier. A prefactor is one saddle's rate divided by exp(−barrier/kT), so it includes the zero-point energy, which the barrier leaves out. Every method's rate has r²SCAN's prefactor, in which any other mode within 15 cm⁻¹ of zero counts as 15. The modes are the whole cell's, at the lower cutoff. Structures and charges are r²SCAN's. A way that was still unjoined after a few rounds of NEBs was dropped, unless those put it under every joined hop, in which case more were run. In, Ga and Zn count as bonded to O, F or N within 2.65, 2.35 and 2.5 Å, and to Cl within 0.35 more. Two anions are bonded within 2.1 Å, or 2.3 with Cl. A metal's count of O leaves out an added O₂. Its bond to O is broken or made if it passes that length by 0.15 Å on both sides.", "film's_making": "The film is modelled by 7 cubic, periodic and stoichiometric cells of 168 atoms, with no surface and no hydrogen of their own. A learned potential cooled each from a melt, at 10 K/ps from 1,900 to 700 K, at no pressure. 1 more of this film's cells was dropped for beginning to crystallise. r²SCAN relaxed the cells to zero pressure, though a cube keeps a shear stress of about 1 GPa, and aged them: it put a vacancy (neutral, and +2) or a proton at each O, or a hydride beside each metal atom, relaxed, undid that and relaxed again, and kept any form that was over 0.04 eV lower with no O–O or metal–metal bond. A wider search can still find lower ones. A sputtered or ALD film isn't made so, and its structure may differ.", "known_errors": "At 14 sites of seven such defects in two compositions, r²SCAN's search was repeated with about twice the starts and paths. Two, of F and Cl in an O's place, found lower starts and hadn't ended. Of the others' 14 lowest barriers, eight stayed within 0.05 eV, and six fell, by 3 to 23%, so a lower hop is often missed. Converged again in cells four times as large, in r²SCAN at the lower cutoff, 13 barriers moved by 0.06 eV (root mean square; 4% of their mean), and one of them by about 20%. Another, which moves 26 atoms, didn't converge there. At the same structures, 94 r²SCAN barriers, none of them O₂'s, differed in VASP by 0.05 eV (root mean square; 4% of their mean), and the oxide ion's by 9%. Against the RPA at the same structures, 131 barriers of F, Cl, N₂ and the oxide ion differed by 8% in r²SCAN, 4% in HSE06, 5% in DD-PBE0 and 14% in HISS (root mean squares, over their mean of 1.3 eV). These defects' prefactors weren't tested, and nor was the harmonic approximation.", "lab_check": "We know of no measured barrier or rate that is surely this defect's, so these values are unchecked.", "cell": {"atoms": "In36 Ga12 Zn24 O96", "side_Å": 12.93, "film's_density_g/cm³": 6.19}, "site": "cell 4, site 139, an O that was chosen at random, apart from its cell's others", "charges": [{"charge": "−1", "start": {"it_is": "a fluoride ion", "its_anions": [{"atom": "F", "its_metals_(and_how_many_O_each_has)": "In at 2.27 Å (4 O), In at 2.28 Å (5 O), In at 2.44 Å (6 O)", "Bader_charge_e": -0.81}]}, "search": "42 relaxations at neighbouring places, 34 NEBs and 39 saddles, some of which may be the same", "hops": [{"hop": "F moves to another place", "its_move_Å": 1.82, "its_metals": {"kept": "none", "lost": "In3", "gained": "Zn2"}, "saddles_on_the_way": 3, "film's_change": {"furthest_move": "F by 1.82 Å", "move_over_0.5_Å": "1 F, 7 O, 3 In and 3 Zn", "bonds_broken": "5 In–O and 5 Zn–O", "bonds_made": "7 In–O, 1 Ga–O and 2 Zn–O"}, "saddle": {"its_unstable_mode_moves_most": "O", "its_anions": [{"atom": "F", "its_metals_(and_how_many_O_each_has)": "Zn at 2.01 Å (3 O), Zn at 2.23 Å (4 O), In at 2.48 Å (4 O)", "Bader_charge_e": -0.8}], "moving_O's_metals": "Zn at 1.95 Å (4 O), In at 2.07 Å (5 O), Zn at 2.12 Å (4 O)", "atoms_within_3.5_Å_of_the_moving_O_xyz": "O 0.00 0.00 0.00; Zn 0.58 1.17 1.45; In -1.90 -0.55 0.63; Zn 0.69 -0.18 -2.00; Zn -0.86 2.23 -1.06; F -1.36 0.67 -2.22; O -0.25 2.74 0.70; O 2.48 0.41 -1.41; O 0.06 -2.01 -2.11; O -0.12 -2.42 1.74; O 2.49 1.47 1.16; In 3.19 -0.40 0.44; In 0.88 -3.15 -0.25; O -3.01 1.26 0.36; O 0.32 0.45 3.26; O -3.06 -1.12 -1.18; Zn 2.54 2.29 -0.63", "imaginary_wavenumber_cm⁻¹": 86}, "end": {"it_is": "a fluoride ion", "its_anions": [{"atom": "F", "its_metals_(and_how_many_O_each_has)": "Zn at 1.95 Å (3 O), Zn at 2.14 Å (3 O)", "Bader_charge_e": -0.81}]}, "end_over_the_start_eV": {"r²SCAN": 0.15, "HSE06": -0.02, "DD-PBE0": -0.03, "HISS": -0.22, "HSE06, relaxed": -0.01}, "barrier_eV": {"r²SCAN": 0.58, "HSE06": 0.55, "DD-PBE0": 0.55, "HISS": 0.51, "HSE06, relaxed": 0.57}, "barrier's_range_across_methods": {"eV": 0.07, "percent_of_their_mean": 13}, "zero-point_change_eV": -0.02, "other_saddles_that_slow_it": [{"over_r²SCAN's_highest_eV": {"r²SCAN": -0.18, "HSE06": -0.11, "DD-PBE0": -0.11, "HISS": -0.03}, "imaginary_wavenumber_cm⁻¹": 52, "zero-point_change_eV": -0.03, "prefactor_THz": {"100 °C": 7.6, "250 °C": 7.1, "400 °C": 6.9}}], "rates": {"100 °C": {"prefactor_THz": 15.0, "log10_of_the_rate_per_second": {"r²SCAN": 5.3, "HSE06": 5.7, "DD-PBE0": 5.8, "HISS": 6.1, "HSE06, relaxed": 5.5}, "range_in_decades": 0.8}, "250 °C": {"prefactor_THz": 15.0, "log10_of_the_rate_per_second": {"r²SCAN": 7.6, "HSE06": 7.8, "DD-PBE0": 7.8, "HISS": 8.0, "HSE06, relaxed": 7.6}, "range_in_decades": 0.4}, "400 °C": {"prefactor_THz": 15.0, "log10_of_the_rate_per_second": {"r²SCAN": 8.8, "HSE06": 8.9, "DD-PBE0": 9.0, "HISS": 9.0, "HSE06, relaxed": 8.8}, "range_in_decades": 0.2}}, "notes": ["Its rates count the other saddle given too, while the barrier and the prefactor beside them are those of r²SCAN's highest alone. A height over it is from single points at both saddles, as the search left them, with spin tested only at a narrow gap. Relaxed HSE06 takes HSE06's.", "Much of the cell rearranges on the way, so its barrier and prefactor may depend strongly on the cell's size."]}, {"hop": "F moves to another place", "its_move_Å": 3.45, "its_metals": {"kept": "In", "lost": "In2", "gained": "Zn"}, "saddles_on_the_way": 2, "film's_change": {"furthest_move": "F by 3.45 Å", "move_over_0.5_Å": "1 F, 2 In, 3 Zn and 4 O", "bonds_broken": "3 In–O and 3 Zn–O", "bonds_made": "2 In–O and 3 Zn–O"}, "saddle": {"its_unstable_mode_moves_most": "F", "its_anions": [{"atom": "F", "its_metals_(and_how_many_O_each_has)": "In at 2.17 Å (4 O), Zn at 2.21 Å (4 O)", "Bader_charge_e": -0.81}], "atoms_within_3.5_Å_of_the_moving_F_xyz": "F 0.00 0.00 0.00; In -0.10 1.94 -0.96; Zn 0.87 -1.75 1.04; Zn -0.93 -2.13 -0.99; O -2.33 -0.91 -0.64; O 1.25 2.18 0.64; O 0.98 -2.36 -1.04; O 0.64 -0.62 2.67; Zn 1.33 1.10 2.28; O 1.54 1.04 -2.20; In -2.36 -1.00 1.41; O -1.01 -2.58 1.01; O -1.43 1.58 -2.49; In 1.78 -1.07 -2.55; Zn 2.75 1.76 -0.75", "imaginary_wavenumber_cm⁻¹": 48}, "end": {"it_is": "a fluoride ion", "its_anions": [{"atom": "F", "its_metals_(and_how_many_O_each_has)": "Zn at 1.94 Å (3 O), In at 2.49 Å (5 O)", "Bader_charge_e": -0.81}]}, "end_over_the_start_eV": {"r²SCAN": 0.68, "HSE06": 0.61, "DD-PBE0": 0.61, "HISS": 0.57}, "barrier_eV": {"r²SCAN": 0.93, "HSE06": 0.84, "DD-PBE0": 0.83, "HISS": 0.76}, "barrier's_range_across_methods": {"eV": 0.17, "percent_of_their_mean": 20}, "zero-point_change_eV": -0.01, "rates": {"100 °C": {"prefactor_THz": 31.0, "log10_of_the_rate_per_second": {"r²SCAN": 0.9, "HSE06": 2.2, "DD-PBE0": 2.3, "HISS": 3.2}, "range_in_decades": 2.2}, "250 °C": {"prefactor_THz": 33.0, "log10_of_the_rate_per_second": {"r²SCAN": 4.6, "HSE06": 5.5, "DD-PBE0": 5.5, "HISS": 6.2}, "range_in_decades": 1.6}, "400 °C": {"prefactor_THz": 34.0, "log10_of_the_rate_per_second": {"r²SCAN": 6.6, "HSE06": 7.3, "DD-PBE0": 7.3, "HISS": 7.8}, "range_in_decades": 1.2}}, "notes": ["At the saddle, a run in relaxed HSE06 failed.", "At the end, relaxing in HSE06 led to another structure, with a move of 0.9 Å, so that has no value."]}], "barriers_of_the_other_hops_that_were_found,_in_r²SCAN_at_the_lower_cutoff_eV": [1.12, 1.18, 1.53, 1.68, 2.44], "notes": ["While its hops were searched, it settled 0.06 eV under the first search's lowest form, in r²SCAN, and they start from there."]}], "note_on_the_runs": "A run of rough relaxations has up to four, with the time of all and the steps of the longest.", "run_times": ["rough r²SCAN relaxations of a search, in our DFT code, 12 runs (169 atoms): 120 to 1,338 s each on 4 vCPUs (AMD EPYC, Intel Xeon).", "rough r²SCAN bands, with their saddles and descents, in our DFT code, 34 runs (169 atoms): 483 to 3,160 s each on 4 vCPUs (AMD EPYC, AMD EPYC 9755, Intel Xeon).", "r²SCAN saddle search and single point, in our DFT code, 2 runs (169 atoms): 267 to 359 s each on 8 vCPUs (AMD EPYC 9755).", "single points in HSE06, DD-PBE0, HISS, with the search for lower states, in our DFT code, 4 runs (169 atoms): 40 to 73 s each on one H100.", "HSE06 saddle search and single point, in our DFT code (169 atoms): 31 s on one H100.", "r²SCAN relaxation and single point, in our DFT code, 2 runs (169 atoms): 238 to 470 s each on 8 vCPUs (AMD EPYC 9755, Intel Xeon).", "HSE06 relaxation and single point, in our DFT code, 2 runs (169 atoms): 23 to 47 s each on one H100.", "the whole cell's rough r²SCAN force constants, by finite differences, in our DFT code, 4 runs (169 atoms): 198 to 222 s each on one H100.", "single points in r²SCAN, HSE06, DD-PBE0, HISS, with the search for lower states, in our DFT code, 2 runs (169 atoms): 42 s each on one H100."]}